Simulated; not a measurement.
{"formula": "CsPoF6", "space_group": "R-3m", "property": "magnetic ground state among collinear orders", "method": {"name": "r²SCAN", "program": "dft", "known_error": "On insulators without a U in our tests, it told rightly whether a magnet has a net moment or is an antiferromagnet in 124 of 135, missed measured ordered moments by 0.4 μB on average, and gave an order to 9 of 22 that really have none."}, "notes": ["The moments are spins alone, and a site's is that within a sphere whose radius is about 0.4 of its atom's shortest bond.", "The values leave out spin–orbit coupling.", "Nearly all the compounds of Po from which the hull is built are copies of like elements' compounds, so a missing competing phase is likelier than usual."], "caution": "Some of these results are doubtful; see the notes after them.", "values": {"magnetic_order": "antiferromagnetic", "kind_of_order_is_decided_in_this_method": true, "net_moment_μB_per_formula_unit": 0.0, "site_moments_μB": {"Cs": [0.01, -0.01, 0.0], "Po": [0.11, -0.11], "F": [0.14, -0.14, 0.13, -0.13]}, "list_of_orders": [{"order": "the ground state's order (spins opposed in half of the F–F pairs at 3.12 Å)", "energy_meV_per_magnetic_atom": -0.4}, {"order": "spins opposed in 1/3 of the F–F pairs at 3.12 Å", "energy_meV_per_magnetic_atom": -0.3}, {"order": "spins opposed in 2/3 of the F–F pairs at 3.12 Å", "energy_meV_per_magnetic_atom": -0.3}, {"order": "spins opposed in all of the F–F pairs at 3.12 Å", "energy_meV_per_magnetic_atom": -0.3}, {"order": "parallel spins", "energy_meV_per_magnetic_atom": 0}]}, "structure": {"cell": {"a": 8.229, "c": 8.28}, "sites": [["Cs", "3a", 0, 0, 0], ["Po", "3b", 0, 0, 0.5], ["F", "18h", 0.1154, 0.8846, 0.6482]], "relaxed_in": "r²SCAN", "starting_structure": "a guess, made by putting other elements into another crystal's structure, with its cell estimated from like compounds, by learned potentials and a fit to DFT's volumes"}, "ground_state": {"method": "r²SCAN", "program": "dft", "energy_above_hull_meV_per_atom": 0}, "notes_on_the_results": {"notes": ["By their coarse meshes of k-points, the list's energies can be several meV off.", "Spins are parallel out to 2.95 Å, and opposed in half of the F–F pairs at 3.12 Å and in all at 3.40 Å. Each spin is spread over several atoms or lies between them. The spin density's absolute value adds up to 1.12 μB per formula unit, and the moments within atomic spheres, without their signs, to 0.92. The state that counts as parallel spins has a net moment of 1.00 μB per formula unit.", "This is the lowest state found from eight collinear starts. The list's distances and energies, per Po or F atom, are from rougher runs with fewer k-points, on the structure relaxed from parallel spins. With the full k-points, and relaxed only where that promised a gain, this state lies 0.4 meV per Po or F atom below parallel spins. Relaxing this order promised next to no gain, so its structure is the one to which the parallel start relaxed. The list leaves out the starts that lost their opposed spins, or that were compared only on other k-points.", "The ground state's band edges weren't searched for again with spin–orbit coupling, so its gap with that may be too wide.", "Where a spin is spread over several atoms, as here, the gap in r²SCAN was typically about half of HSE06's in our tests."]}}